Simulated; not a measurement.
{"subject": "Segregation of Cu to the Σ9 (221)[1-10] symmetric tilt boundary of Rh (fcc)", "series": ["Guests at the Σ9 (221)[1-10] symmetric tilt boundary of Rh (fcc), in which the guest changes", "Cu at the grain boundaries of Rh (fcc), in which the boundary changes", "Cu at the Σ9 (221)[1-10] symmetric tilt boundary of fcc metals, in which the host changes"], "method": "Plane-wave PAW r²SCAN, at a cutoff of 450 eV, with no spin–orbit coupling, zero-point energy or entropy. The periodic cell has 152 sites and one guest for every 0.87 nm² of the boundary, 9.7 Å from its images. Its size is fixed, and its second boundary, whose atoms are held, is 12.3 Å away. The learned potential PET-MAD proposed forms at the boundary from 21 starts. r²SCAN relaxed 6 of those forms, mostly the likeliest to be lowest. The perfect crystal, in a cell of 108 sites, was searched likewise. The starts had the guest both on sites and in holes, and an atom that it replaces goes to the perfect crystal. A guest beside a vacancy wasn't tried, and a large one may lie lower there. Relaxations ran to 0.015 eV/Å, looser than the program's default, on 4 k-points with a Gaussian smearing of 0.25 eV. Each energy is a single point on 28 k-points, at a smearing of 0.15 eV, with a search for lower electronic states, extrapolated to no smearing. In those the program solves a few k-points and interpolates to the rest, which isn't its default, and the search's trials take a coarser mesh. The other cells' meshes are about as dense. The other methods are such single points on r²SCAN's lowest structures, scaled to their own volume of Rh: PBEsol (360 eV, lengths × 0.9943) and RPBE (360 eV, lengths × 1.0142). Neighbours are an element's atoms up to 1.25 times as far as its nearest. A segregation energy is a form's energy less that of the guest's lowest form in the perfect crystal, so a negative one means that the boundary binds it. Whether the guest would dissolve or precipitate isn't tested.", "known_errors": "In our tests on 14 cases in metals, twice the area moved the lowest segregation energy by 0.04 eV on average (6% of the mean size, and at most 0.20 eV), and the change in the work of separation by 0.05 eV on average (5% of the mean size, and at most 0.39 eV). Harder searches on other potentials found a form over 0.05 eV lower, in the bulk or at the boundary, in none of 40 random cases, and on the faces in 1 of 40.", "lab_check": "This sort missed its lab check, of segregation energies in metals. Differences between guests' enthalpies in one metal were off by 0.43 eV, or 139% of their measured size. The median of three of our higher-energy boundaries stood for a polycrystal. Ours is the lowest site's energy at 0 K, while a measurement is made hot, and averages over many sites.", "clean_boundary": {"method": "r²SCAN", "crystal": "fcc", "sigma": 9, "disorientation_deg": 38.94, "energy_J_m2": 1.179, "excess_volume_A": 0.27, "work_of_separation_J_m2": 3.84, "roomiest_hole_radius_A": 2.08, "roomiest_hole_radius_in_the_bulk_A": 1.9, "repeat_in_coincidence_cells": 1, "found_by": "A search of 1,850 trials on interatomic potentials, ranked by the learned PET-MAD, varied the grains' slide, the boundary's number of atoms and its repeat, at the crystal's composition. r²SCAN relaxed the lowest candidates, and this is the lowest of those that ended soundly, or the simplest that ties with it."}, "in_the_perfect_crystal": [{"form": "in place of Rh", "r²SCAN": {"site_without_the_guest": {"neighbours": "12 Rh at a mean 2.69 Å", "Voronoi_volume_A3": 13.7}, "guest_to_neighbours_A": {"Rh": [2.68, 2.68, 2.68, 2.68, 2.68, 2.68, 2.68, 2.68, 2.68, 2.68, 2.68, 2.68]}, "guest_Voronoi_volume_A3": 13.6, "largest_move_of_the_host_A": 0.01, "guest_Bader_charge_e": 0.24}}], "at_the_boundary": [{"form": "in place of Rh, 3.0 Å from the plane (the tightest site)", "such_places_per_nm2": 9.23, "r²SCAN": {"site_without_the_guest": {"neighbours": "12 Rh at a mean 2.68 Å", "Voronoi_volume_A3": 13.6}, "guest_to_neighbours_A": {"Rh": [2.61, 2.63, 2.65, 2.65, 2.68, 2.68, 2.68, 2.68, 2.68, 2.68, 2.69, 2.69]}, "guest_Voronoi_volume_A3": 13.4, "largest_move_of_the_host_A": 0.05, "guest_Bader_charge_e": 0.24, "segregation_energy_eV": -0.13}}, {"form": "in place of Rh, 1.1 Å from the plane (the roomiest site)", "such_places_per_nm2": 9.23, "r²SCAN": {"site_without_the_guest": {"neighbours": "10 Rh at a mean 2.66 Å", "Voronoi_volume_A3": 14.9}, "guest_to_neighbours_A": {"Rh": [2.49, 2.6, 2.6, 2.64, 2.66, 2.66, 2.68, 2.68, 2.72, 2.72]}, "guest_Voronoi_volume_A3": 14.6, "largest_move_of_the_host_A": 0.04, "guest_Bader_charge_e": 0.24, "segregation_energy_eV": -0.12}}, {"form": "in place of Rh, 1.7 Å from the plane", "such_places_per_nm2": 9.23, "r²SCAN": {"site_without_the_guest": {"neighbours": "12 Rh at a mean 2.74 Å", "Voronoi_volume_A3": 14.6}, "guest_to_neighbours_A": {"Rh": [2.64, 2.64, 2.65, 2.65, 2.69, 2.69, 2.69, 2.71, 2.71, 2.75, 2.75, 3.27]}, "guest_Voronoi_volume_A3": 14.5, "largest_move_of_the_host_A": 0.03, "guest_Bader_charge_e": 0.22, "segregation_energy_eV": -0.12}}, {"form": "in place of Rh, 0.6 Å from the plane", "such_places_per_nm2": 9.23, "r²SCAN": {"site_without_the_guest": {"neighbours": "10 Rh at a mean 2.63 Å", "Voronoi_volume_A3": 14.1}, "guest_to_neighbours_A": {"Rh": [2.47, 2.59, 2.6, 2.6, 2.62, 2.63, 2.63, 2.63, 2.69, 2.69]}, "guest_Voronoi_volume_A3": 13.9, "largest_move_of_the_host_A": 0.04, "guest_Bader_charge_e": 0.18, "segregation_energy_eV": -0.09}}, {"form": "in place of Rh, 2.4 Å from the plane", "such_places_per_nm2": 9.23, "r²SCAN": {"site_without_the_guest": {"neighbours": "11 Rh at a mean 2.67 Å", "Voronoi_volume_A3": 14.4}, "guest_to_neighbours_A": {"Rh": [2.63, 2.63, 2.65, 2.65, 2.67, 2.67, 2.7, 2.7, 2.71, 2.71, 2.71]}, "guest_Voronoi_volume_A3": 14.4, "largest_move_of_the_host_A": 0.02, "guest_Bader_charge_e": 0.22, "segregation_energy_eV": -0.08}}, {"form": "in place of Rh, 3.6 Å from the plane", "such_places_per_nm2": 9.23, "r²SCAN": {"site_without_the_guest": {"neighbours": "12 Rh at a mean 2.69 Å", "Voronoi_volume_A3": 13.8}, "guest_to_neighbours_A": {"Rh": [2.67, 2.67, 2.68, 2.68, 2.68, 2.69, 2.69, 2.69, 2.7, 2.7, 2.71, 2.71]}, "guest_Voronoi_volume_A3": 13.7, "largest_move_of_the_host_A": 0.02, "guest_Bader_charge_e": 0.26, "segregation_energy_eV": -0.07}}], "lowest_form": {"segregation_energy_eV": {"r²SCAN": -0.13, "PBEsol": -0.13, "RPBE": -0.11}, "agreement": "The methods agree on the sign. In r²SCAN, PBEsol and RPBE the boundary binds the guest. They span 0.02 eV, or 15% of the largest."}, "cohesion": {"method": "The cell is parted at the weakest cut that was found for the clean boundary (others may be as weak) by 13 Å of vacuum, with a dipole correction, and relaxed. The change in the work of separation is the guest's energy on the faces less that in its lowest form at the boundary (Rice and Wang's measure), so a positive one strengthens it and a negative one embrittles it. This is ideal brittle parting, with no plasticity, and it matters only as far as the guest gathers there. r²SCAN relaxed 5 of the potential's forms on the faces.", "lab_check": "This sort passed its lab check, of the sign of a guest's effect on cohesion in metals. Most of those measurements are loose, and the size of the change is unchecked.", "doubts": ["Some of these results are doubtful; see the notes after them."], "with_the_guest_in_its_lowest_form_on_or_just_under_either_face": {"form": "in place of Rh, in the outermost plane of a face", "r²SCAN": {"site_without_the_guest": {"neighbours": "7 Rh at a mean 2.64 Å"}, "guest_to_neighbours_A": {"Rh": [2.56, 2.61, 2.61, 2.62, 2.62, 2.7, 2.7]}, "largest_move_of_the_host_A": 0.02, "guest_Bader_charge_e": 0.15, "change_in_work_function_eV": -0.01, "segregation_energy_eV": -0.59}, "change_in_work_of_separation_eV_per_guest": {"r²SCAN": -0.46, "PBEsol": -0.57, "RPBE": -0.48}, "at_this_coverage": {"r²SCAN": {"J_m2": -0.09, "percent_of_the_clean_work": -2.2}}, "agreement": "The methods agree on the sign. In r²SCAN, PBEsol and RPBE it lowers the work of separation of the boundary. They span 0.11 eV, or 19% of the largest."}, "with_the_guest_left_where_that_cut_finds_it": "That cut misses the guest, which stays 2.5 Å under a face.", "notes_on_the_results": {"doubts": ["In r²SCAN, on the faces, the cell without the guest is magnetic, which may be an artefact."]}}, "structure": {"about": "The lowest form at the boundary, relaxed in r²SCAN, in Å, from the guest outwards. The boundary is normal to z.", "cell": [[5.375, 8.062, 0.0], [-5.375, 8.062, 0.0], [0.0, 0.0, 24.61]], "atoms": "Cu 0.00 0.00 0.00; Rh 0.00 0.85 2.46; Rh 0.00 -0.92 -2.46; Rh -1.35 1.35 -1.85; Rh 1.35 1.35 -1.85; Rh 1.34 -2.25 -0.55; Rh -1.34 -2.25 -0.55; Rh 1.32 -1.30 1.94; Rh -1.32 -1.30 1.94; Rh -2.68 -0.02 0.04; Rh 2.68 -0.02 0.04; Rh -1.34 2.23 0.69; Rh 1.34 2.23 0.69; Rh 2.68 -0.92 -2.46; Rh -2.68 -0.92 -2.46; Rh 0.00 3.57 -1.19; Rh 2.68 0.85 2.50; Rh -2.69 0.85 2.50; Rh 0.00 -3.64 1.37; Rh 1.34 0.44 -4.34; Rh -1.34 0.44 -4.34; Rh 0.00 2.70 -3.73; Rh 1.34 -3.14 -3.09; Rh -1.34 -3.14 -3.09; Rh 0.00 4.42 1.37; Rh -4.03 1.34 -1.85; Rh 4.03 1.34 -1.85; Rh -2.69 3.58 -1.19; Rh 2.69 3.58 -1.19; Rh 0.00 -4.48 -1.19; Rh 4.03 -1.30 1.96; Rh -4.03 -1.30 1.96; Rh 2.69 -3.64 1.37; Rh -2.69 -3.64 1.37; Rh 1.34 0.39 4.73; Rh -1.34 0.39 4.73; Rh 0.00 2.71 4.15; Rh 1.35 -3.17 3.59; Rh -1.35 -3.17 3.59; Rh 0.00 -1.80 -5.00; Rh -2.69 2.70 -3.73; Rh 2.69 2.70 -3.73; Rh 2.68 2.72 4.15; Rh -2.69 2.72 4.15; Rh 0.00 -1.80 5.41; Rh 4.03 0.44 -4.34; Rh -4.03 0.44 -4.34; Rh 2.68 -1.80 -5.00; Rh -2.69 -1.80 -5.00; Rh 1.34 4.92 -3.09; Rh -1.35 4.92 -3.09; Rh 1.35 5.80 -0.55; Rh -1.35 5.80 -0.55; Rh -1.35 -5.82 0.69; Rh 1.35 -5.82 0.69; Rh 1.34 4.88 3.60; Rh -1.34 4.88 3.60; Rh 4.03 0.39 4.73; Rh -4.03 0.39 4.73; Rh 2.69 -1.80 5.42; Rh -2.69 -1.80 5.42; Rh 0.00 1.79 -6.23; Rh 0.00 -5.36 -3.73; Rh 0.00 -5.32 4.14; Rh 0.00 1.77 6.66; Rh 2.69 1.79 -6.24; Rh -2.69 1.79 -6.24; Rh -1.34 -0.46 -6.88; Rh 1.34 -0.46 -6.88; Rh -1.35 -4.03 -5.63; Rh 1.35 -4.03 -5.64; Rh 1.34 4.04 -5.64; Rh -1.34 4.04 -5.64; Rh 1.34 4.01 6.07; Rh -1.34 4.01 6.07; Rh 2.69 1.77 6.66; Rh -2.69 1.77 6.66; Rh 1.34 -4.05 6.06; Rh -1.35 -4.05 6.06; Rh -1.34 -0.46 7.30; Rh 1.34 -0.46 7.30; Rh 0.00 7.14 -2.46; Rh 0.00 -7.21 2.51; Rh 4.03 -0.46 -6.88; Rh -4.03 -0.46 -6.88; Rh 0.00 6.26 -5.00; Rh 0.00 -2.65 -7.57; Rh 0.00 8.05 0.05; Rh 0.00 6.27 5.42; Rh 4.03 -0.45 7.30; Rh -4.03 -0.45 7.30; Rh 0.00 -2.70 7.96; Rh -2.69 -2.65 -7.57; Rh 2.69 -2.65 -7.57; Rh 0.00 0.92 -8.70; Rh -1.34 3.08 -8.15; Rh 1.34 3.08 -8.15; Rh 2.69 -2.70 7.96; Rh -2.69 -2.70 7.96; Rh 0.00 -6.27 -6.24; Rh -2.69 0.92 -8.70; Rh 2.69 0.92 -8.70; Rh 0.00 -6.29 6.66; Rh 1.34 3.10 8.57; Rh -1.35 3.10 8.57; Rh 0.00 0.89 9.20; Rh 0.00 5.41 -7.57; Rh 0.00 5.37 7.96; Rh 2.69 0.89 9.21; Rh -2.69 0.89 9.21; Rh -1.34 -4.98 -8.15; Rh 1.34 -4.98 -8.15; Rh 1.34 -4.96 8.57; Rh -1.35 -4.96 8.57; Rh -1.34 -1.33 9.84; Rh 1.34 -1.33 9.84; Rh -1.34 -3.11 -9.79; Rh 1.34 -3.11 -9.79; Rh 0.00 -0.95 -10.35; Rh -4.03 -1.33 9.84; Rh 4.03 -1.33 9.84; Rh -2.69 -0.95 -10.35; Rh 2.69 -0.95 -10.35; Rh 0.00 -3.59 10.45; Rh -1.34 4.95 -9.79; Rh 1.34 4.95 -9.79; Rh -1.34 1.38 -10.93; Rh 1.34 1.38 -10.93; Rh 0.00 -7.14 -8.70; Rh 0.00 4.47 10.45; Rh 2.69 -3.59 10.45; Rh -2.69 -3.59 10.45; Rh 1.34 2.23 11.11; Rh -1.35 2.23 11.11; Rh 0.00 -7.17 9.20; Rh -4.03 1.38 -10.93; Rh 4.03 1.38 -10.93; Rh 0.00 0.01 11.75; Rh 2.69 0.01 11.75; Rh -2.69 0.01 11.75; Rh 0.00 3.57 -11.62; Rh 2.69 3.57 -11.62; Rh -2.69 3.57 -11.62; Rh 0.00 -4.49 -11.62; Rh 1.34 -2.24 -12.26; Rh -1.34 -2.24 -12.26; Rh 0.00 7.11 -10.35; Rh 1.34 -5.83 11.11; Rh -1.35 -5.83 11.11; Rh 1.34 5.82 -12.26; Rh -1.34 5.82 -12.26; Rh 0.00 -8.06 11.75"}, "run_times": ["relaxations with the learned potential PET-MAD, which propose the guest's sites, 3 runs (108 to 152 atoms): 116 to 264 s each on 16 vCPUs (AMD EPYC).", "r²SCAN relaxation, 11 runs (108 to 152 atoms): 100 to 1,164 s each on 8 vCPUs (AMD EPYC, Intel Xeon).", "r²SCAN single point, with a search for lower electronic states, in the DFT code, 3 runs (108 to 152 atoms): 33 to 67 s each on one H200.", "PBEsol stresses of the perfect crystal, for its lattice, in the DFT code (1 atoms): 6 s on 16 vCPUs (AMD EPYC).", "PBEsol single point, with a search for lower electronic states, in the DFT code, 2 runs (108 atoms): 144 to 349 s each on 8 vCPUs (AMD EPYC).", "RPBE stresses of the perfect crystal, for its lattice, in the DFT code (1 atoms): 5 s on 16 vCPUs (AMD EPYC).", "RPBE single point, with a search for lower electronic states, in the DFT code, 2 runs (108 atoms): 247 to 345 s each on 8 vCPUs (AMD EPYC).", "r²SCAN single point, with a search for lower electronic states, in the DFT code, 7 runs (152 atoms): 1,480 to 2,698 s each on 16 vCPUs (AMD EPYC, AMD EPYC 9755).", "PBEsol single point, with a search for lower electronic states, in the DFT code (152 atoms): 558 s on 16 vCPUs (AMD EPYC).", "PBEsol single point, with a search for lower electronic states, in the DFT code, 2 runs (152 atoms): 22 to 24 s each on one H200.", "RPBE single point, with a search for lower electronic states, in the DFT code (152 atoms): 469 s on 16 vCPUs (AMD EPYC).", "RPBE single point, with a search for lower electronic states, in the DFT code, 2 runs (152 atoms): 24 s each on one H200.", "r²SCAN relaxation (152 atoms): 36 s on one H200.", "r²SCAN relaxation, in which at least one calculation stopped for want of memory, 4 runs: 809 to 1,215 s each on 16 vCPUs (AMD EPYC, Intel Xeon).", "r²SCAN relaxation, 4 runs (152 to 153 atoms): 558 to 2,747 s each on 32 vCPUs (Intel Xeon).", "r²SCAN relaxation, 2 runs (152 atoms): 1,064 to 2,357 s each on 16 vCPUs (Intel Xeon).", "r²SCAN single point, with a search for lower electronic states, in the DFT code, 2 runs (152 atoms): 74 to 78 s each on one H100.", "PBEsol single point, with a search for lower electronic states, in the DFT code, 2 runs (152 atoms): 23 to 24 s each on one H100.", "RPBE single point, with a search for lower electronic states, in the DFT code, 2 runs (152 atoms): 32 to 35 s each on one H100."]}